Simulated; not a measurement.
{"material": "F-43m GaAs(110) on F-43m BP(110)", "family": "junctions of semiconductors and insulators", "design": {"substrate": "BP", "film": "GaAs", "fit": 1}, "method": "One abrupt interface between two stoichiometric slabs in vacuum, at 0 K, with the film strained to the substrate. Indices are on the axes of each space group's standard setting. Each crystal was relaxed beforehand in r²SCAN+rVV10 in VASP. The learned potential PET-MAD ranked its faces and endings, and with D3 chose the arrangement, and but for magnetic metals and some other magnets set the film's thinning and inner displacements and each slab's far face, which DFT holds as they are. r²SCAN+rVV10 in our DFT code (PAW, 480 eV, dipole correction) relaxed up to 6 Å on each side of the interface, and the same atoms of each slab alone, for up to three pairs of endings. The values are those of the pair with the highest work of separation less the cost of its two cuts, which is the potential's less what the bare slabs gain in DFT. Band edges are those of the unstrained bulk crystals in HSE06, plus any spin–orbit shift from r²SCAN in VASP, lined up by the atoms' potentials in each slab's middle, and followed to the interface along any field there.", "check_against_measurements": {"summary": "The valence offsets were compared with published measurements on 103 pairs, whatever face was measured, and the conduction offsets on 40, many of them derived from measured gaps. They were 0.91 and 0.93 eV off (root mean square). Half of the valence offsets were within 0.38 eV, but 19 missed by over 1 eV, and the worst by 3.9 eV. Sorted afterwards, those with a face that is said to be made neutral by a partly filled plane, or with a warning of a field, did no better than predicting no change, and those with a gap of over 6 eV were about 1.2 eV off. The work and the dipole are unchecked. About a fifth of the library was added after this comparison: most of its magnets, ordered alloys and semimetals, every crystal of over 24 atoms, and those with Pr, Nd or a noble gas.", "properties": {"valence offset": {"bar": "missed, with a mean error in a change of 0.92 eV, against a bar of 0.35 and 1.76 for predicting no change", "least_change_taken_as_resolved": "0.95 eV"}, "conduction offset": {"bar": "missed, with a mean error in a change of 0.70 eV, against a bar of 0.35 and 1.42 for predicting no change", "least_change_taken_as_resolved": "0.95 eV"}}}, "known_limit": "Our DFT code often warns that a k-mesh, which is shifted off Γ, lacks the crystal's symmetry. For 107 bulk crystals with that warning, the HSE06 gaps were within 0.1 eV of VASP's. Its effect on the slabs is untested.", "warnings": ["Nothing tests how far the two crystals would react in time, or whether this interface could be grown. Other faces, endings or oxygen contents can give very different values."], "substrate": {"formula": "BP", "space_group": "F-43m", "lattice_lengths_A": [4.527, 4.527, 4.527], "face": "(110)", "cells_in_the_ending": 1, "outer_planes_before_relaxing": "BP, BP at 1.6 Å", "on_the_relaxed_bare_face": "each element's outermost atom lies at a depth of 0.0 Å for P and 0.5 Å for B", "hse06_gap_eV": 1.95, "r2scan_rvv10_gap_without_spin_orbit_coupling_eV": 1.38, "spin_orbit_coupling_included": false, "bare_ionisation_energy_eV": 6.09, "bare_electron_affinity_eV": 4.14}, "film": {"formula": "GaAs", "space_group": "F-43m", "lattice_lengths_A": [5.65, 5.65, 5.65], "face": "(110)", "cells_in_the_ending": 1, "outer_planes_before_relaxing": "GaAs, GaAs at 2.0 Å", "on_the_relaxed_bare_face": "each element's outermost atom lies at a depth of 0.0 Å for As and 0.7 Å for Ga", "note": "The lattice lengths are the unstrained crystal's, and the bare levels the strained film's.", "hse06_gap_eV": 1.31, "r2scan_rvv10_gap_without_spin_orbit_coupling_eV": 1.02, "spin_orbit_coupling_included": true, "bare_ionisation_energy_eV": 5.13, "bare_electron_affinity_eV": 3.82}, "fit": "2 cells of GaAs(110) on 3 of BP(110), with [001] along [1-1-2], in 43.5 Å² and 132 atoms; the film is strained by −1.9% and −1.9% in the plane and +1.2% along its normal", "values": {"valence_offset_eV": 0.02, "conduction_offset_eV": -0.63, "work_of_separation_J_per_m2": 1.58, "shortest_distance_across_A": 2.06, "interface_dipole_eV": -0.95, "alignment": "between types I and II, as the two valence edges are nearly level"}, "standard_errors": {}, "definitions": {"valence_offset_eV": "The film's valence edge less the substrate's.", "conduction_offset_eV": "The film's conduction edge less the substrate's.", "work_of_separation_J_per_m2": "The energy to part the interface into two relaxed slabs, with the film still strained.", "shortest_distance_across_A": "The shortest distance between an atom of the substrate and one of the film.", "interface_dipole_eV": "How far joining raises the film's levels against the substrate's, from where a common vacuum level puts them."}, "search": ["the learned potential PET-MAD, with D3's dispersion, relaxed 32 placings, and has a work of separation of 1.54 J/m² for this one", "BP ends, before relaxing and in one cell of its face, in BP, BP at 1.6 Å", "GaAs ends, before relaxing and in one cell of its face, in GaAs, GaAs at 2.0 Å"], "other_endings": [], "bonding": "shortest distance across 2.06 Å (As–B, the film's atom first); contacts within 1.17 times their covalent radii and 0.7 Å of both atoms' shortest: As–B 4.6 per nm² at 2.06–2.26 Å, Ga–B 2.3 per nm² at 2.15 Å, Ga–P 4.6 per nm² at 2.28–2.55 Å, As–P 2.3 per nm² at 2.44 Å", "structure": {"cell_A": [[3.201, 4.527, 0.0], [-6.402, 4.527, 0.0], [0.0, 0.0, 60.48]], "symbols": "B P B P B P B P B P B P B P B P B P B P B P B P B P B P B P B P B P B P B P B P B P B P B P B P B P B P B P B P B P B P B P B P B P B P B P B P B P B P B P B P B P B P Ga As Ga As Ga As Ga As Ga As Ga As Ga As Ga As Ga As Ga As Ga As Ga As Ga As Ga As Ga As Ga As Ga As Ga As Ga As Ga As Ga As Ga As Ga As Ga As", "substrate_atoms": 84, "positions_from_the_learned_potential_A": [[-1.6, 6.56, 8.12], [-3.2, 5.61, 7.65], [-3.2, 4.53, 9.37], [-4.8, 3.43, 9.39], [-1.6, 6.79, 11.0], [-3.2, 5.66, 10.99], [-3.2, 4.53, 12.59], [-1.6, 7.92, 12.59], [-1.6, 6.79, 14.19], [-3.2, 5.66, 14.19], [-3.2, 4.53, 15.79], [-4.8, 3.4, 15.79], [-1.6, 6.79, 17.4], [-3.2, 5.66, 17.4], [-3.2, 4.53, 19.0], [-4.8, 3.4, 19.0], [-1.6, 6.79, 20.6], [-3.2, 5.66, 20.6], [-3.2, 4.53, 22.2], [-4.8, 3.4, 22.2], [-1.6, 6.8, 23.8], [-3.2, 5.67, 23.79], [-3.18, 4.53, 25.38], [-4.79, 3.4, 25.4], [-1.58, 6.82, 27.03], [-3.16, 5.68, 26.96], [-3.22, 4.62, 28.58], [-4.82, 3.57, 28.55], [-4.8, 6.56, 8.12], [0.0, 1.09, 7.65], [0.0, 0.0, 9.37], [1.6, 3.43, 9.39], [-4.8, 6.79, 11.0], [0.0, 1.13, 10.99], [0.0, 0.0, 12.59], [1.6, 3.4, 12.59], [1.6, 2.26, 14.19], [-0.0, 1.13, 14.19], [0.0, 0.0, 15.79], [1.6, 3.4, 15.79], [1.6, 2.26, 17.4], [-0.0, 1.13, 17.4], [0.0, 0.0, 19.0], [1.6, 3.4, 19.0], [1.6, 2.26, 20.6], [-0.0, 1.13, 20.6], [0.0, 0.0, 22.2], [1.6, 3.4, 22.2], [1.6, 2.26, 23.79], [-0.0, 1.13, 23.79], [3.2, 4.53, 25.38], [1.6, 3.4, 25.38], [-4.79, 6.75, 26.94], [-0.03, 1.15, 26.96], [-0.07, 0.07, 28.54], [1.69, 3.31, 28.53], [-1.6, 2.03, 8.12], [0.0, 5.61, 7.65], [0.0, 4.53, 9.37], [-1.6, 3.43, 9.39], [-1.6, 2.26, 11.0], [0.0, 5.66, 10.99], [-0.0, 4.53, 12.59], [-1.6, 3.4, 12.59], [-1.6, 2.26, 14.19], [-0.0, 5.66, 14.19], [-0.0, 4.53, 15.79], [-1.6, 3.4, 15.79], [-1.6, 2.26, 17.4], [-0.0, 5.66, 17.4], [-0.0, 4.53, 19.0], [-1.6, 3.4, 19.0], [-1.6, 2.26, 20.6], [-0.0, 5.66, 20.6], [-0.0, 4.53, 22.2], [-1.6, 3.4, 22.2], [-1.6, 2.26, 23.79], [-0.01, 5.65, 23.81], [-0.02, 4.52, 25.42], [-1.62, 3.38, 25.39], [-1.65, 2.26, 26.99], [-0.01, 5.61, 27.07], [-0.03, 4.34, 28.66], [-1.64, 3.31, 28.66], [-1.38, 3.52, 52.15], [-0.48, 1.41, 52.83], [2.07, 5.0, 50.64], [-0.35, 4.97, 50.53], [-1.15, 3.85, 48.51], [-0.37, 1.55, 48.55], [2.06, 4.99, 46.51], [-0.36, 4.97, 46.51], [-1.14, 3.86, 44.49], [-0.36, 1.58, 44.49], [2.06, 4.99, 42.47], [-0.36, 4.97, 42.47], [-1.14, 3.86, 40.45], [-0.36, 1.58, 40.45], [2.06, 4.99, 38.43], [-0.36, 4.97, 38.43], [-1.14, 3.86, 36.41], [-0.36, 1.58, 36.41], [2.01, 4.97, 34.4], [-0.39, 4.97, 34.4], [-1.08, 3.87, 32.34], [-0.35, 1.6, 32.42], [-0.92, 1.32, 30.07], [-0.03, 5.16, 30.53], [-4.59, 5.78, 52.15], [-3.68, 3.67, 52.83], [-1.13, 7.26, 50.64], [-3.56, 7.23, 50.53], [-4.35, 6.11, 48.51], [-3.57, 3.82, 48.55], [-1.14, 7.25, 46.51], [-3.56, 7.24, 46.51], [-4.35, 6.12, 44.49], [-3.56, 3.84, 44.49], [-1.14, 7.25, 42.47], [-3.56, 7.24, 42.47], [-4.35, 6.12, 40.45], [-3.56, 3.84, 40.45], [-1.14, 7.25, 38.43], [-3.56, 7.24, 38.43], [-4.35, 6.12, 36.41], [-3.56, 3.84, 36.41], [-1.11, 7.26, 34.41], [-3.52, 7.24, 34.36], [-4.41, 6.0, 32.46], [-3.57, 3.76, 32.35], [-1.49, 7.03, 30.55], [-3.77, 6.21, 30.07]], "relaxed_positions_A": [[-1.6, 6.56, 8.12], [-3.2, 5.61, 7.65], [-3.2, 4.53, 9.37], [-4.8, 3.43, 9.39], [-1.6, 6.79, 11.0], [-3.2, 5.66, 10.99], [-3.2, 4.53, 12.59], [-1.6, 7.92, 12.59], [-1.6, 6.79, 14.19], [-3.2, 5.66, 14.19], [-3.2, 4.53, 15.79], [-4.8, 3.4, 15.79], [-1.6, 6.79, 17.4], [-3.2, 5.66, 17.4], [-3.2, 4.53, 19.0], [-4.8, 3.4, 19.0], [-1.6, 6.79, 20.6], [-3.2, 5.66, 20.6], [-3.2, 4.53, 22.2], [-4.8, 3.4, 22.2], [-1.6, 6.8, 23.8], [-3.2, 5.67, 23.79], [-3.18, 4.53, 25.39], [-4.78, 3.4, 25.41], [-1.58, 6.82, 27.03], [-3.16, 5.68, 26.97], [-3.21, 4.62, 28.6], [-4.81, 3.58, 28.57], [-4.8, 6.56, 8.12], [0.0, 1.09, 7.65], [0.0, 0.0, 9.37], [1.6, 3.43, 9.39], [-4.8, 6.79, 11.0], [0.0, 1.13, 10.99], [0.0, 0.0, 12.59], [1.6, 3.4, 12.59], [1.6, 2.26, 14.19], [0.0, 1.13, 14.19], [0.0, 0.0, 15.79], [1.6, 3.4, 15.79], [1.6, 2.26, 17.4], [0.0, 1.13, 17.4], [0.0, 0.0, 19.0], [1.6, 3.4, 19.0], [1.6, 2.26, 20.6], [0.0, 1.13, 20.6], [0.0, 0.0, 22.2], [1.6, 3.4, 22.2], [1.6, 2.26, 23.79], [0.0, 1.13, 23.79], [3.2, 4.53, 25.39], [1.6, 3.4, 25.38], [-4.79, 6.75, 26.94], [-0.03, 1.15, 26.97], [-0.06, 0.07, 28.56], [1.69, 3.32, 28.53], [-1.6, 2.03, 8.12], [0.0, 5.61, 7.65], [0.0, 4.53, 9.37], [-1.6, 3.43, 9.39], [-1.6, 2.26, 11.0], [0.0, 5.66, 10.99], [0.0, 4.53, 12.59], [-1.6, 3.4, 12.59], [-1.6, 2.26, 14.19], [0.0, 5.66, 14.19], [0.0, 4.53, 15.79], [-1.6, 3.4, 15.79], [-1.6, 2.26, 17.4], [0.0, 5.66, 17.4], [0.0, 4.53, 19.0], [-1.6, 3.4, 19.0], [-1.6, 2.26, 20.6], [0.0, 5.66, 20.6], [0.0, 4.53, 22.2], [-1.6, 3.4, 22.2], [-1.6, 2.26, 23.8], [-0.0, 5.65, 23.81], [-0.01, 4.51, 25.42], [-1.62, 3.38, 25.4], [-1.65, 2.26, 27.0], [-0.0, 5.61, 27.07], [-0.02, 4.34, 28.65], [-1.63, 3.31, 28.67], [-1.4, 3.52, 52.17], [-0.49, 1.41, 52.86], [2.06, 5.0, 50.67], [-0.36, 4.97, 50.55], [-1.16, 3.84, 48.53], [-0.38, 1.55, 48.58], [2.05, 4.99, 46.54], [-0.37, 4.97, 46.54], [-1.15, 3.86, 44.52], [-0.37, 1.57, 44.51], [2.05, 4.99, 42.49], [-0.37, 4.97, 42.49], [-1.15, 3.86, 40.47], [-0.37, 1.57, 40.47], [2.05, 4.99, 38.45], [-0.37, 4.97, 38.45], [-1.15, 3.86, 36.43], [-0.37, 1.57, 36.43], [1.99, 4.98, 34.41], [-0.41, 4.96, 34.42], [-1.09, 3.87, 32.34], [-0.36, 1.6, 32.44], [-0.9, 1.33, 30.09], [-0.03, 5.17, 30.54], [-4.6, 5.78, 52.17], [-3.69, 3.67, 52.86], [-1.14, 7.26, 50.67], [-3.57, 7.23, 50.55], [-4.36, 6.11, 48.53], [-3.58, 3.82, 48.58], [-1.15, 7.25, 46.54], [-3.57, 7.23, 46.54], [-4.36, 6.12, 44.52], [-3.57, 3.84, 44.51], [-1.15, 7.25, 42.49], [-3.57, 7.23, 42.49], [-4.36, 6.12, 40.47], [-3.57, 3.84, 40.47], [-1.15, 7.25, 38.45], [-3.57, 7.23, 38.45], [-4.36, 6.12, 36.43], [-3.57, 3.84, 36.43], [-1.12, 7.25, 34.44], [-3.53, 7.25, 34.39], [-4.41, 6.0, 32.5], [-3.58, 3.75, 32.38], [-1.52, 7.02, 30.57], [-3.8, 6.21, 30.1]], "largest_force_eV_per_A": 0.022}, "run_times": ["structure search with the learned potential PET-MAD and D3 (132 atoms): 307 s on 16 vCPUs (AMD EPYC).", "r²SCAN+rVV10 potentials and edges of a bulk crystal in our DFT code, 2 runs (2 atoms): 6 to 9 s each on 16 vCPUs (Intel Xeon).", "HSE06 band edges of a bulk crystal in our DFT code, 2 runs (2 atoms): 7 to 11 s each on 16 vCPUs (Intel Xeon).", "r²SCAN+rVV10 relaxation of a slab in our DFT code, 3 runs (48 to 132 atoms): 55 to 184 s each on 16 vCPUs (AMD EPYC).", "r²SCAN+rVV10 single point of a slab in our DFT code, 3 runs (48 to 132 atoms): 38 to 182 s each on 16 vCPUs (AMD EPYC)."]}